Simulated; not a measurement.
{"film": "amorphous Ga–Zn oxide (Ga:Zn = 2:1)", "defect": "one F in place of an O", "series": "F atoms in place of O in amorphous Ga–Zn oxide (Ga:Zn = 2:1), from site to site", "method": "Plane-wave PAW DFT in our DFT code, at the one k-point (¼, ¼, ¼) and at the film's own fixed lattice. r²SCAN found the structures, with the middle of a smooth cutoff at 330 eV in the searches and then at 540 eV. HSE06, DD-PBE0 and HISS are single points at those structures, at 510 eV. DD-PBE0 has 1/ε∞ = 0.313 of exact exchange, by the film's calculated ε∞, and HISS is a double range-separated hybrid. An even number of electrons was relaxed without spin, and then tested for a lower magnetic state in r²SCAN, but not in the hybrids. \"HSE06, relaxed\" is no single point, but has each structure converged again in HSE06. At each charge DFT relaxed starting structures about the site. Where a first round of those gave a form of the wanted sort, with an even number of electrons, a learned potential proposed more. The lowest form of that sort was taken, which needn't be the lowest in the cell. Where hops were searched, it then settled, step by step, into any lower minimum that it reaches with its charge kept, either over less than 0.2 eV or, if that minimum is no hop away, by a way no higher than its lowest hop. The film wasn't annealed about it. At +1 it's the ion F⁻ at the chosen O's site, or within 2.5 Å of it. At −1, r²SCAN searched for a form that traps two further electrons on metals, of which one lies within 4.2 Å of that site or of the ion. Where there is none, or the level (+1/−1) lies over the conduction edge, it's a shallow donor as far as this search shows, and any such trap is at most metastable. Its starts had the ion at or beside its site, so that form and level are for an ion that has had no time to diffuse away. Parting into a neutral vacancy and a distant ion is often lower, and is estimated apart, where both were calculated. That adds the vacancy's formation energy to that of the added ion that is its cell's lowest in r²SCAN, with no interaction or barrier. Charge 0 wasn't searched, since all three traps of one electron that we tested gave it to the band in a larger cell. A hop moves the defect by over 1.5 Å, or changes which anions are bonded to each other. It keeps its charge all the way, and in r²SCAN has a barrier back of at least 0.15 eV. Ways on which the charge leaves for a band weren't aimed at, and don't count. A move of under 2.5 Å counts only if the ion both loses a metal and gains one. Changing places with an O was hardly searched. A hop may only cross the void that it's in, and leaving that can take several times as much, so the lowest doesn't show how mobile it is. Its hops were aimed at places between the film's atoms. Most leave its own site vacant, though an O may move in. Those by way of a second vacancy, which may be far lower, weren't searched. A hop's barrier is r²SCAN's highest saddle over the start, with no zero-point energy or correction for images. Where it has several, those within 0.1 eV of that one were tested too, and some lower ones, as where its prefactor is large. Its rate adds the waiting time over any of them that lengthens the wait by a quarter or more in some method. An untested one may still be the slowest. A rate is along that one way, and counts no time in any minimum but the start. A hop's end may fall further. A single hop may be undone, so these aren't the activation energies of diffusion. Climbing-image nudged elastic bands (NEBs) ran towards the likeliest neighbouring minima. A saddle was sought at each hump, and any that converged was relaxed down both sides, until saddles, or NEBs with no hump, joined the two ends, or a few rounds had run. The lowest hops found are given, with each sort of end in turn. Rates are from harmonic transition-state theory with quantum modes and no thermal expansion, times Skodje and Truhlar's tunnelling factor for a parabolic barrier. A prefactor is one saddle's rate divided by exp(−barrier/kT), so it includes the zero-point energy, which the barrier leaves out. Every method's rate has r²SCAN's prefactor, in which any other mode within 15 cm⁻¹ of zero counts as 15. The modes are the whole cell's, at the lower cutoff. Structures and charges are r²SCAN's. A way that was still unjoined after a few rounds of NEBs was dropped, unless those put it under every joined hop, in which case more were run. In, Ga and Zn count as bonded to O, F or N within 2.65, 2.35 and 2.5 Å, and to Cl within 0.35 more. Two anions are bonded within 2.1 Å, or 2.3 with Cl. A metal's count of O leaves out an added O₂. Its bond to O is broken or made if it passes that length by 0.15 Å on both sides.", "film's_making": "The film is modelled by 8 cubic, periodic and stoichiometric cells of 168 atoms, with no surface and no hydrogen of their own. A learned potential cooled each from a melt, at 10 K/ps from 1,900 to 700 K, at no pressure. r²SCAN relaxed the cells to zero pressure, though a cube keeps a shear stress of about 1 GPa, and aged them: it put a vacancy (neutral, and +2) or a proton at each O, or a hydride beside each metal atom, relaxed, undid that and relaxed again, and kept any form that was over 0.04 eV lower with no O–O or metal–metal bond. A wider search can still find lower ones. A sputtered or ALD film isn't made so, and its structure may differ.", "known_errors": "At 14 sites of seven such defects in two compositions, r²SCAN's search was repeated with about twice the starts and paths. Two, of F and Cl in an O's place, found lower starts and hadn't ended. Of the others' 14 lowest barriers, eight stayed within 0.05 eV, and six fell, by 3 to 23%, so a lower hop is often missed. Converged again in cells four times as large, in r²SCAN at the lower cutoff, 13 barriers moved by 0.06 eV (root mean square; 4% of their mean), and one of them by about 20%. Another, which moves 26 atoms, didn't converge there. At the same structures, 94 r²SCAN barriers, none of them O₂'s, differed in VASP by 0.05 eV (root mean square; 4% of their mean), and the oxide ion's by 9%. Against the RPA at the same structures, 131 barriers of F, Cl, N₂ and the oxide ion differed by 8% in r²SCAN, 4% in HSE06, 5% in DD-PBE0 and 14% in HISS (root mean squares, over their mean of 1.3 eV). These defects' prefactors weren't tested, and nor was the harmonic approximation.", "lab_check": "We know of no measured barrier or rate that is surely this defect's, so these values are unchecked.", "cell": {"atoms": "Ga48 Zn24 O96", "side_Å": 12.94, "film's_density_g/cm³": 5.08}, "site": "cell 8, site 148 (Ga2Zn), an O that was chosen at random, apart from its cell's others", "charges": [{"charge": "+1", "start": {"it_is": "a fluoride ion", "its_anions": [{"atom": "F", "its_metals_(and_how_many_O_each_has)": "Ga at 1.85 Å (3 O), Zn at 2.23 Å (3 O)", "Bader_charge_e": -0.8}]}, "search": "18 relaxations at neighbouring places, 12 NEBs and 13 saddles, some of which may be the same", "hops": [{"hop": "F moves to another place", "its_move_Å": 3.32, "its_metals": {"kept": "none", "lost": "GaZn", "gained": "GaZn2"}, "from_its_site_at_the_start_and_the_end_Å": [0.4, 3.4], "an_O_ends_within_1_Å_of_where_it_was": false, "saddles_on_the_way": 1, "film's_change": {"furthest_move": "F by 3.32 Å", "move_over_0.5_Å": "1 F, 2 Zn, 1 Ga and 4 O", "bonds_broken": "1 Zn–O", "bonds_made": "1 Ga–O and 1 Zn–O"}, "saddle": {"its_unstable_mode_moves_most": "F", "its_anions": [{"atom": "F", "its_metals_(and_how_many_O_each_has)": "Zn at 2.02 Å (3 O), Ga at 2.04 Å (4 O)", "Bader_charge_e": -0.8}], "atoms_within_3.5_Å_of_the_moving_F_xyz": "F 0.00 0.00 0.00; Zn -0.36 1.92 -0.53; Ga -0.87 -1.83 -0.22; Ga 1.25 -0.62 1.95; O -0.17 -1.79 1.60; O -0.94 -1.11 -1.97; O 1.64 1.16 1.66; O 1.41 1.92 -1.28; O -2.70 -0.31 1.37; Ga 0.65 -1.23 -2.89; O -2.28 2.13 -0.76; Ga 2.54 1.98 0.24; Ga -1.66 -1.28 2.67", "imaginary_wavenumber_cm⁻¹": 79}, "end": {"it_is": "a fluoride ion", "its_anions": [{"atom": "F", "its_metals_(and_how_many_O_each_has)": "Zn at 1.99 Å (3 O), Ga at 2.07 Å (4 O), Zn at 2.14 Å (4 O)", "Bader_charge_e": -0.8}]}, "end_over_the_start_eV": {"r²SCAN": 1.14, "HSE06": 1.24, "DD-PBE0": 1.32, "HISS": 1.55, "HSE06, relaxed": 1.24}, "barrier_eV": {"r²SCAN": 1.64, "HSE06": 1.69, "DD-PBE0": 1.74, "HISS": 1.89, "HSE06, relaxed": 1.69}, "barrier's_range_across_methods": {"eV": 0.26, "percent_of_their_mean": 15}, "zero-point_change_eV": -0.07, "rates": {"100 °C": {"prefactor_THz": 160.0, "log10_of_the_rate_per_second": {"r²SCAN": -7.9, "HSE06": -8.7, "DD-PBE0": -9.3, "HISS": -11.4, "HSE06, relaxed": -8.7}, "range_in_decades": 3.5}, "250 °C": {"prefactor_THz": 120.0, "log10_of_the_rate_per_second": {"r²SCAN": -1.7, "HSE06": -2.2, "DD-PBE0": -2.7, "HISS": -4.2, "HSE06, relaxed": -2.2}, "range_in_decades": 2.5}, "400 °C": {"prefactor_THz": 110.0, "log10_of_the_rate_per_second": {"r²SCAN": 1.8, "HSE06": 1.3, "DD-PBE0": 1.0, "HISS": -0.2, "HSE06, relaxed": 1.3}, "range_in_decades": 1.9}}}], "barriers_of_the_other_hops_that_were_found,_in_r²SCAN_at_the_lower_cutoff_eV": [2.06, 2.23, 2.27, 2.5, 2.85, 3.43]}], "note_on_the_runs": "A run of rough relaxations has up to four, with the time of all and the steps of the longest.", "run_times": ["rough r²SCAN relaxations of a search, in our DFT code, 5 runs (168 atoms): 313 to 834 s each on 4 vCPUs (AMD EPYC).", "rough r²SCAN bands, with their saddles and descents, in our DFT code, 12 runs (168 atoms): 251 to 3,797 s each on 4 vCPUs (AMD EPYC, Intel Xeon).", "r²SCAN saddle search and single point, in our DFT code (168 atoms): 360 s on 8 vCPUs (AMD EPYC 9755).", "single points in HSE06, DD-PBE0, HISS, with the search for lower states, in our DFT code, 2 runs (168 atoms): 784 to 969 s each on 16 vCPUs (AMD EPYC).", "HSE06 saddle search and single point, in our DFT code (168 atoms): 514 s on 16 vCPUs (AMD EPYC).", "r²SCAN relaxation and single point, in our DFT code (168 atoms): 348 s on 8 vCPUs (Intel Xeon).", "HSE06 relaxation and single point, in our DFT code (168 atoms): 440 s on 16 vCPUs (AMD EPYC).", "the whole cell's rough r²SCAN force constants, by finite differences, in our DFT code, 2 runs (168 atoms): 15,230 to 19,874 s each on 4 vCPUs (AMD EPYC, Intel Xeon)."]}